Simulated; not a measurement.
{"film": "amorphous In–Ga oxide (In:Ga = 1:1)", "defect": "one H in an oxygen vacancy", "series": "Single H atoms in oxygen vacancies in amorphous In–Ga oxide (In:Ga = 1:1), from site to site", "method": "Plane-wave PAW DFT in our DFT code, at the one k-point (¼, ¼, ¼) and at the film's own fixed lattice. r²SCAN found the structures, with the middle of a smooth cutoff at 330 eV in the searches and then at 540 eV. HSE06, DD-PBE0 and HISS are single points at those structures, at 510 eV. DD-PBE0 has 1/ε∞ = 0.275 of exact exchange, by the film's calculated ε∞, and HISS is a double range-separated hybrid. An even number of electrons was relaxed without spin, and then tested for a lower magnetic state in r²SCAN, but in the hybrids only at saddles with a narrow gap. \"HSE06, relaxed\" is no single point, but has each structure converged again in HSE06. At each charge DFT relaxed starting structures about the site, and for a full shell that stayed there a learned potential proposed more. The lowest form at the site was taken, which needn't be the lowest in the cell. Where hops were searched, it then settled, step by step, into any lower minimum that it reaches with its electrons kept, either over less than 0.2 eV or, if that minimum is no hop away, by a way no higher than its lowest hop. Values are for the settled form unless they say otherwise. Only forms with the H on metal were searched, and a hydroxyl beside trapped electrons may lie lower. Further electrons count as the defect's if a metal within 4.2 Å of the H has a good share of them, so their trap may be a new bond beside it. Some starts at −1 moved metals or an O by 1 to 3 Å to make room for one, and how fast such a form arises is unknown. The learned potential followed up only the first round of those starts, and only where that gave a new or lower form. A hop moves an O or H by over 1.5 Å to another site, or changes what an H is bonded to. It keeps any trapped electrons at every minimum and saddle on its way, and in r²SCAN has a barrier back of at least 0.15 eV. Its barrier is r²SCAN's highest saddle over the start, with no zero-point energy or correction for images. Where it has several, those within 0.1 eV of that one were tested too, and some lower ones, as where its prefactor is large. Its rate adds the waiting time over any of them that lengthens the wait by a quarter or more in some method. An untested one may still be the slowest. A rate is along that one way, and counts no time in any minimum but the start. A hop's end may fall further. A single hop may be undone, so these aren't the activation energies of diffusion. Climbing-image nudged elastic bands (NEBs) ran towards the likeliest neighbouring minima. A saddle was sought at each hump, and any that converged was relaxed down both sides, until saddles, or NEBs with no hump, joined the two ends, or a few rounds had run. The lowest hops found are given, with each sort of end in turn. Rates are from harmonic transition-state theory with quantum modes and no thermal expansion, times Skodje and Truhlar's tunnelling factor for a parabolic barrier. A prefactor is one saddle's rate divided by exp(−barrier/kT), so it includes the zero-point energy, which the barrier leaves out. Every method's rate has r²SCAN's prefactor, in which any other mode within 15 cm⁻¹ of zero counts as 15. The modes are the whole cell's, at the lower cutoff. Structures and charges are r²SCAN's. In, Ga and Zn count as bonded to O within 2.65, 2.35 and 2.5 Å, and to H within 2.45, 2.2 and 2.25. A bond to O is broken or made if it passes that by 0.15 Å on both sides. Coordinates are in Å from the O, the vacant site, the H or the middle of two H.", "film's_making": "The film is modelled by 8 cubic, periodic and stoichiometric cells of 180 atoms, with no surface and no hydrogen of their own. A learned potential cooled each from a melt, at 10 K/ps from 1,900 to 700 K, at no pressure. r²SCAN relaxed the cells to zero pressure, though a cube keeps a shear stress of about 1 GPa, and aged them: it put a vacancy (neutral, and +2) or a proton at each O, or a hydride beside each metal atom, relaxed, undid that and relaxed again, and kept any form that was over 0.04 eV lower with no O–O or metal–metal bond. A wider search can still find lower ones. A sputtered or ALD film isn't made so, and its structure may differ.", "known_errors": "At 34 sites r²SCAN's search was repeated with twice the effort and another seed. Of their 50 lowest barriers, 37 stayed within 0.05 eV. The rest moved by a median of 24%, and three several-fold, mostly as the defect began in another form. At the full cutoff and with opposite finite differences, 12 hops' r²SCAN prefactors moved by 0.08 of a decade (root mean square; 20%), but the harmonic approximation itself wasn't tested. Converged again in cells eight times as large, in r²SCAN at the lower cutoff, 61 barriers moved by 0.10 eV (root mean square; 12% of their mean), and most where the defect rearranges the film widely. Nine more had saddles whose filled level lay over r²SCAN's conduction edge or within 0.3 eV of it, and at least four of those ionised. Even with their electrons kept at the defect, the nine fell by 25% on average (17% in HSE06 at those structures), and two by over 75%. At the same structures, 31 r²SCAN barriers differed in VASP by 0.05 eV (root mean square; 6%). Against the RPA at the same structures, 36 barriers of defects with H were on average 12% lower in r²SCAN, and 7 to 8% in HSE06 and DD-PBE0, while HISS's scattered by 12%. For 24 of bare vacancies, the root mean square difference was 5% in HSE06 and DD-PBE0, 10% in r²SCAN and 14% in HISS.", "lab_check": "We found no measured barrier or rate that is known to be this defect's, so these values are unchecked. Models of films' anneals and transistors' drift that were built on like calculations have missed their tests against measurements.", "cell": {"atoms": "In36 Ga36 O108", "side_Å": 13.21, "film's_density_g/cm³": 6.02}, "site": "cell 5, site 122 (In2Ga2), an O that was chosen at random, apart from its cell's others", "charges": [{"charge": "+1", "start": {"vacant_O_site_in_the_perfect_film": {"its_metals_(and_how_many_O_each_has)": "Ga at 1.98 Å (5 O), Ga at 2.04 Å (5 O), In at 2.16 Å (5 O), In at 2.54 Å (5 O)", "Bader_charge_e": -1.31, "electron's_potential_energy_over_the_mean_at_O_eV": -0.16}, "hydrogen_is": "H on metal", "hydrogen": [{"nearest_O_Å": 2.632, "its_metals": "In at 1.85 Å (4 O), Ga at 2.07 Å (4 O)", "Bader_charge_e": -0.46}]}, "search": "50 relaxations at neighbouring places, 27 NEBs and 29 saddles", "ionising": "It can give electrons to the conduction band, as it becomes a hydroxyl. In r²SCAN the lowest such way found has its top 0.90 eV over the start. That is only an upper bound, and has no rate, since the band lies well over its true edge at this k-point.", "hops": [{"hop": "from H on metal to a hydroxyl", "saddles_on_the_way": 1, "H_moves_Å": [2.37], "film's_change": {"furthest_move": "O by 0.66 Å", "move_over_0.5_Å": "2 O and 1 In", "bonds_broken": "1 In–O and 2 Ga–O", "bonds_made": "2 In–O"}, "saddle": {"its_unstable_mode_moves_most": "H", "hydrogen": [{"nearest_O_Å": 1.434, "next_O_Å": 2.6, "between_those_O_Å": 2.93, "nearest_O's_metals": "In at 2.08 Å (4 O), In at 2.11 Å (5 O), In at 2.18 Å (6 O)", "its_metals": "In at 1.87 Å (4 O)", "Bader_charge_e": 0.05}], "atoms_within_3.5_Å_of_the_moving_H_xyz": "H 0.00 0.00 0.00; O -0.91 0.51 0.99; In 1.67 -0.45 -0.70; O -0.81 1.88 -1.60; O 1.69 -1.13 1.73; In -2.56 -0.67 0.42; In -1.16 2.50 0.43; In 0.14 0.09 2.85; Ga -1.78 0.62 -2.56; O 1.10 1.87 2.37; O 3.06 0.96 0.39; O -1.87 -2.58 0.70; O -3.02 0.46 -1.22; O 2.20 0.85 -2.35; O 0.38 -3.03 -1.63", "imaginary_wavenumber_cm⁻¹": 1014}, "end": {"hydrogen_is": "a hydroxyl", "hydrogen": [{"nearest_O_Å": 0.985, "next_O_Å": 2.37, "between_those_O_Å": 2.8, "nearest_O's_metals": "In at 2.18 Å (6 O), In at 2.18 Å (5 O), In at 2.23 Å (6 O)", "Bader_charge_e": 0.54}], "trapped_electrons": {"of_the_highest_filled_level": "In with 4 O has 26% (and gains 0.83 e)"}}, "end_over_the_start_eV": {"r²SCAN": 0.22, "HSE06": 0.16, "DD-PBE0": 0.19, "HISS": 0.23}, "barrier_eV": {"r²SCAN": 0.85, "HSE06": 0.89, "DD-PBE0": 0.93, "HISS": 1.06}, "barrier's_range_across_methods": {"eV": 0.21, "percent_of_their_mean": 23}, "zero-point_change_eV": -0.04, "rates": {"100 °C": {"prefactor_THz": 11.0, "log10_of_the_rate_per_second": {"r²SCAN": 1.6, "HSE06": 1.0, "DD-PBE0": 0.5, "HISS": -1.3}, "range_in_decades": 2.9, "H's_rate_over_D's": 2.3}, "250 °C": {"prefactor_THz": 6.1, "log10_of_the_rate_per_second": {"r²SCAN": 4.6, "HSE06": 4.2, "DD-PBE0": 3.8, "HISS": 2.5}, "range_in_decades": 2.0, "H's_rate_over_D's": 1.7}, "400 °C": {"prefactor_THz": 4.8, "log10_of_the_rate_per_second": {"r²SCAN": 6.3, "HSE06": 6.0, "DD-PBE0": 5.7, "HISS": 4.7}, "range_in_decades": 1.6, "H's_rate_over_D's": 1.6}}}, {"hop": "from H on metal to a hydroxyl", "saddles_on_the_way": 1, "H_moves_Å": [1.33], "film's_change": {"furthest_move": "O by 0.94 Å", "move_over_0.5_Å": "1 O and 1 In", "bonds_broken": "1 In–O and 1 Ga–O", "bonds_made": "1 Ga–O"}, "saddle": {"its_unstable_mode_moves_most": "H", "hydrogen": [{"nearest_O_Å": 1.355, "next_O_Å": 2.69, "between_those_O_Å": 2.94, "nearest_O's_metals": "Ga at 1.86 Å (4 O), In at 2.15 Å (5 O), Ga at 2.17 Å (5 O)", "its_metals": "In at 1.89 Å (4 O)", "Bader_charge_e": 0.05}], "atoms_within_3.5_Å_of_the_moving_H_xyz": "H 0.00 0.00 0.00; O -0.11 -1.23 -0.55; In 1.25 1.34 0.46; Ga -0.34 -0.50 -2.25; O 2.65 -0.43 0.04; Ga 1.77 -2.02 0.18; O 0.54 -2.22 1.72; In -1.63 -2.34 0.50; O -2.22 -0.86 1.75; O 1.28 0.66 2.74; O 1.23 0.16 -2.87; O -1.69 0.74 -2.57; Ga 0.52 -0.98 3.15; O -1.24 2.33 2.09; In -2.80 1.11 1.51; O 1.79 2.61 -1.22; Ga -2.11 2.33 -1.53", "imaginary_wavenumber_cm⁻¹": 1148}, "end": {"hydrogen_is": "a hydroxyl", "hydrogen": [{"nearest_O_Å": 0.981, "next_O_Å": 2.38, "between_those_O_Å": 2.87, "nearest_O's_metals": "Ga at 1.89 Å (4 O), In at 2.28 Å (5 O)", "Bader_charge_e": 0.54}], "trapped_electrons": {"of_the_highest_filled_level": "In with 4 O has 24% (and gains 0.74 e)"}}, "end_over_the_start_eV": {"r²SCAN": 0.62, "HSE06": 0.6, "DD-PBE0": 0.66, "HISS": 0.85}, "barrier_eV": {"r²SCAN": 1.04, "HSE06": 1.07, "DD-PBE0": 1.11, "HISS": 1.24}, "barrier's_range_across_methods": {"eV": 0.2, "percent_of_their_mean": 18}, "zero-point_change_eV": -0.04, "rates": {"100 °C": {"prefactor_THz": 20.0, "log10_of_the_rate_per_second": {"r²SCAN": -0.8, "HSE06": -1.1, "DD-PBE0": -1.7, "HISS": -3.5}, "range_in_decades": 2.7, "H's_rate_over_D's": 2.7}, "250 °C": {"prefactor_THz": 9.9, "log10_of_the_rate_per_second": {"r²SCAN": 3.0, "HSE06": 2.7, "DD-PBE0": 2.3, "HISS": 1.0}, "range_in_decades": 1.9, "H's_rate_over_D's": 1.8}, "400 °C": {"prefactor_THz": 7.7, "log10_of_the_rate_per_second": {"r²SCAN": 5.1, "HSE06": 4.9, "DD-PBE0": 4.6, "HISS": 3.6}, "range_in_decades": 1.5, "H's_rate_over_D's": 1.6}}}, {"hop": "from H on metal to a hydroxyl", "saddles_on_the_way": 1, "H_moves_Å": [1.72], "film's_change": {"furthest_move": "O by 0.66 Å", "move_over_0.5_Å": "1 O", "bonds_broken": "1 In–O and 1 Ga–O", "bonds_made": "1 In–O"}, "saddle": {"its_unstable_mode_moves_most": "H", "hydrogen": [{"nearest_O_Å": 1.495, "its_metals": "In at 1.92 Å (4 O)", "Bader_charge_e": -0.04}], "atoms_within_3.5_Å_of_the_moving_H_xyz": "H 0.00 0.00 0.00; O -1.00 -0.79 0.79; In 1.70 0.89 -0.05; O 0.60 -2.25 -1.39; In -2.43 0.65 1.09; Ga 0.10 -0.85 -2.60; O 1.69 0.29 2.22; In -1.02 -2.70 0.03; O -1.03 1.99 1.83; O 0.96 -2.60 1.19; Ga 0.87 -1.32 2.59; Ga -1.63 2.00 -1.85; O -1.24 0.41 -2.91; O 3.09 -0.82 -0.41; Ga 2.27 -2.45 -0.28; O -2.90 1.87 -0.52; O -0.75 3.30 -0.86", "imaginary_wavenumber_cm⁻¹": 1074}, "end": {"hydrogen_is": "a hydroxyl", "hydrogen": [{"nearest_O_Å": 0.978, "next_O_Å": 2.58, "between_those_O_Å": 2.96, "nearest_O's_metals": "In at 2.12 Å (5 O), In at 2.19 Å (6 O)", "Bader_charge_e": 0.53}], "trapped_electrons": {"of_the_highest_filled_level": "In with 4 O has 26% (and gains 0.80 e), Ga with 4 O has 7% (and gains 0.18 e)", "closest_of_those_metals": "In–Ga at 3.25 Å, against 3.37 in the perfect film"}}, "end_over_the_start_eV": {"r²SCAN": 0.29, "HSE06": 0.23, "DD-PBE0": 0.27, "HISS": 0.37}, "barrier_eV": {"r²SCAN": 1.18, "HSE06": 1.18, "DD-PBE0": 1.21, "HISS": 1.27}, "barrier's_range_across_methods": {"eV": 0.1, "percent_of_their_mean": 8}, "zero-point_change_eV": -0.05, "rates": {"100 °C": {"prefactor_THz": 400.0, "log10_of_the_rate_per_second": {"r²SCAN": -1.3, "HSE06": -1.4, "DD-PBE0": -1.7, "HISS": -2.6}, "range_in_decades": 1.3, "H's_rate_over_D's": 2.6}, "250 °C": {"prefactor_THz": 220.0, "log10_of_the_rate_per_second": {"r²SCAN": 3.0, "HSE06": 2.9, "DD-PBE0": 2.7, "HISS": 2.1}, "range_in_decades": 1.0, "H's_rate_over_D's": 1.9}, "400 °C": {"prefactor_THz": 170.0, "log10_of_the_rate_per_second": {"r²SCAN": 5.4, "HSE06": 5.4, "DD-PBE0": 5.2, "HISS": 4.7}, "range_in_decades": 0.7, "H's_rate_over_D's": 1.6}}}], "notes": ["At the start, relaxing in HSE06 led to another structure, with a move of 0.6 Å, so that has no value."]}], "note_on_the_runs": "A run of rough relaxations has up to four, with the time of all and the steps of the longest.", "run_times": ["rough r²SCAN relaxations of a search, in our DFT code, 18 runs (180 atoms): 473 to 850 s each on 8 vCPUs (AMD EPYC, Intel Xeon).", "rough r²SCAN bands, with their saddles and descents, in our DFT code, 27 runs (180 atoms): 173 to 3,068 s each on 8 vCPUs (AMD EPYC, Intel Xeon).", "r²SCAN saddle search and single point, in our DFT code, 4 runs (180 atoms): 336 to 485 s each on 8 vCPUs (AMD EPYC).", "single points in HSE06, DD-PBE0, HISS, with the search for lower states, in our DFT code, 6 runs (180 atoms): 39 to 50 s each on one H200.", "HSE06 saddle search and single point, in our DFT code, 3 runs (180 atoms): 31 to 52 s each on one H200.", "r²SCAN relaxation and single point, in our DFT code, 3 runs (180 atoms): 297 to 353 s each on 8 vCPUs (AMD EPYC).", "HSE06 relaxation and single point, in our DFT code, 2 runs (180 atoms): 22 to 37 s each on one H200.", "the whole cell's rough r²SCAN force constants, by finite differences, in our DFT code, 4 runs (180 atoms): 177 to 204 s each on one H200.", "HSE06 relaxation and single point, in our DFT code (180 atoms): 28 s on one H100."]}